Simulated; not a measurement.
{"property": "how strain changes a point defect's energies", "host": "crystalline InGaZnO4 with Ga and Zn ordered", "formula": "InGaZnO4", "defect": "Hf on a site of In paired with a vacancy of Zn", "symbol": "Hf_In–v_Zn", "method": "Plane-wave PAW DFT, in a supercell of 168 sites with one k-point away from Γ, Gaussian smearing of 0.01 eV and no symmetry, at 0 K and without vibrations, dispersion or spin–orbit coupling. Each charge starts from its own lowest site, structure and spin, which a search of many sites, rebonded shapes and random moves had found in r²SCAN and HSE06, without strain and with an older build. HSE06 relaxed the atoms to 0.005 eV/Å without strain, and to 0.01 at each strain of the series. DD-r²SCAN and r²SCAN each moved the atoms again, without strain. Each method has its own lattice and elastic constants, and its cutoff's middle is 510 eV in HSE06, 570 eV in DD-r²SCAN and 570 eV in r²SCAN. DD-r²SCAN is a dielectric-dependent global hybrid on r²SCAN, whose 24.7% of exact exchange is the inverse of r²SCAN's optical permittivity. Each relaxed cell was searched for lower electronic states. A strained one starts from the unstrained structure and magnetic order, so another form may come lower under strain. Dipoles come from the stress less the perfect supercell's, averaged over the defect's own symmetry. Charged formation energies have Kumagai and Oba's correction, with r²SCAN's static permittivity and its slope in the strain. Their dipoles take the band edge's own slope, in place of the program's estimated offset.", "known_error": "Against measurements, and as a share of their mean size, HSE06 missed the volumes of 12 dopants in Si, Ge, GaAs and diamond by 20% on average, the pressure shifts of 16 levels in Si, Ge, GaAs and InP by 19%, and the traceless dipoles of 6 defects in Si and diamond by 26%, with every clear sign right. Most of those levels' shifts are largely the band's own. No other host was checked, and so no oxide or nitride.", "definitions": "Strain and stress are positive in tension. The conventional cell's a lies along x and its b in the plane of x and y, and tensors are listed as xx, yy, zz, yz, xz and xy. The elastic dipole is minus the formation energy's slope in the strain, with the atoms' chemical potentials fixed. The relaxation volume is that energy's slope in the pressure, where 1 Å³ is 6.24 meV/GPa. It's the crystal's change of volume at a fixed number of sites. An atom's listed neighbours are only its nearest, and may leave out bonds that are over about a tenth longer. So these volumes and the series leave out the new site that a vacancy's atom may take elsewhere, which its formation volume and enthalpy would include. A charged defect's values depend on where its electrons go, and have the Fermi level tied to the valence band's top unless they name the conduction band. Where a strain splits either edge, dipoles and slopes take its mean, while the series takes the highest valence state and the lowest conduction one. Under biaxial strain the crystal is a film on the named plane with a free face, and under uniaxial stress a bar along the named direction with free sides, both by linear elasticity. The values hold only for the printed form and its copies under the host's symmetry. Any form on an unlike site or along an unlike bond wasn't strained, though it can lie close in energy and have slopes of the other sign.", "notes": ["By the search it can also take the charge +1 and +2, at which it wasn't strained."], "host_crystal": {"space_group": "P2/m", "a_b_c_Å": {"HSE06": [5.751, 3.292, 8.862], "DD-r²SCAN": [5.718, 3.272, 8.774], "r²SCAN": [5.758, 3.296, 8.828]}, "β_in_HSE06_degrees": 103.1, "volume_per_atom_Å3": {"HSE06": 11.67, "DD-r²SCAN": 11.42, "r²SCAN": 11.65}, "bulk_modulus_GPa": {"HSE06": 171, "DD-r²SCAN": 189, "r²SCAN": 176}, "elastic_constants_in_HSE06_GPa": {"C11": 278, "C12": 146, "C13": 133, "C15": 8, "C22": 283, "C23": 132, "C25": -10, "C33": 206, "C35": 2, "C44": 73, "C46": -11, "C55": 71, "C66": 66}, "band_gap_eV": {"HSE06": 3.03, "DD-r²SCAN": 4.2, "r²SCAN": 1.79}, "gap_under_pressure_meV_per_GPa": {"HSE06": 23.1, "DD-r²SCAN": 23.0, "r²SCAN": 19.7}, "dipole_to_add_per_unit_charge_for_the_conduction_band_in_HSE06_eV": [6.1, 8.3, 1.0, 0.0, 0.0, 0.0]}, "states": [{"charge": -1, "net_spin_μB": 0, "structure_in_HSE06": {"point_group_within_0.1_Å": "1", "in_words": "One Hf has 6 O at 1.99 to 2.27 Å and 1 O at 2.45 Å, and lies 0.54 Å from a site of In, which in the perfect crystal has 6 neighbours at a mean 2.19 Å. A site of Zn, which in the perfect crystal has 5 neighbours at a mean 2.06 Å, is empty, with 4 O at 2.04 to 2.16 Å and 1 O at 2.44 Å from its middle. The host's other largest moves are O by 0.75 Å.", "nearest_atoms_Å": ["Hf 0.49 0.81 1.23", "O -0.56 -0.83 0.81", "O -0.60 2.54 0.77", "O 0.62 -2.56 -1.70", "O 0.65 0.98 -0.89", "O 2.56 0.80 0.70", "O -2.62 -0.81 -1.58", "O 1.39 -0.69 2.65", "O 1.36 2.36 2.64", "O -0.35 -0.77 -3.66", "O -1.40 0.85 2.80"]}, "Bader_charges_and_volumes_in_HSE06": "Hf +2.75 e and 10.2 Å³; the perfect host's Ga +1.99 e and 8.0 Å³; the perfect host's In +1.98 e and 11.6 Å³; the perfect host's O -1.33 e and 13.1 Å³; the perfect host's Zn +1.35 e and 9.8 Å³", "elastic_dipole_eV": {"HSE06": [2.4, -0.2, -5.5, 0.4, 1.0, -0.5], "DD-r²SCAN": [2.1, -0.4, -6.5, 0.2, 1.1, -0.4], "r²SCAN": [0.7, -1.8, -7.2, 0.2, 1.1, -0.5]}, "relaxation_volume_Å3": {"HSE06": -2.2, "DD-r²SCAN": -2.4, "r²SCAN": -3.4}, "relaxation_volume_with_the_Fermi_level_at_the_conduction_band_Å3": {"HSE06": -5.9, "DD-r²SCAN": -6.0, "r²SCAN": -6.6}, "slopes_of_the_formation_energy": {"meV_per_%_of_biaxial_strain": {"(0 0 1)": {"HSE06": -93, "DD-r²SCAN": -98, "r²SCAN": -79}}, "meV_per_%_of_strain_under_uniaxial_stress": {"[1 0 0]": {"HSE06": -48, "DD-r²SCAN": -47, "r²SCAN": -41}}}}], "agreement_of_the_methods": "Each of the defect's volumes and slopes has 3 methods. Of the 4 that aren't close to zero, they agree on every sign, and their range is a median 16% of the largest size.", "series_in_HSE06": {"hydrostatic_pressure": {"volume_change_%": [-1.5, 0.0, 1.5], "pressure_GPa": [2.68, 0.0, -2.45], "band_gap_eV": [3.092, 3.032, 2.974], "charge_-1": {"change_in_formation_energy_meV": [-47, 0, 24], "mean_distance_from_Hf_to_its_4_nearest_O_Å": [2.089, 2.091, 2.093], "mean_distance_from_an_empty_site_of_Zn_to_its_neighbours_Å": [2.152, 2.184, 2.216]}}, "biaxial_strain_on_(0 0 1)": {"strain_%": [-2.0, -1.0, 0.0, 1.0, 2.0], "stress_GPa": [-5.47, -2.64, 0.0, 2.47, 4.77], "volume_change_per_unit_strain": 0.71, "band_gap_eV": [3.303, 3.166, 3.032, 2.904, 2.783], "rise_of_the_valence_top_beyond_its_mean_slope_meV": [0, 0, 0, -1, -5], "charge_-1": {"change_in_formation_energy_meV": [150, 86, 0, -101, -212], "mean_distance_from_Hf_to_its_4_nearest_O_Å": [2.078, 2.085, 2.091, 2.098, 2.105], "mean_distance_from_an_empty_site_of_Zn_to_its_neighbours_Å": [2.16, 2.172, 2.184, 2.194, 2.204]}}, "uniaxial_stress_along_[1 0 0]": {"strain_%": [-1.0, 0.0, 1.0], "stress_GPa": [-1.73, 0.0, 1.7], "volume_change_per_unit_strain": 0.24, "band_gap_eV": [3.063, 3.032, 3.002], "charge_-1": {"change_in_formation_energy_meV": [46, 0, -50], "mean_distance_from_Hf_to_its_4_nearest_O_Å": [2.09, 2.091, 2.092], "mean_distance_from_an_empty_site_of_Zn_to_its_neighbours_Å": [2.178, 2.184, 2.189]}}}, "run_times": ["HSE06 relaxation and search for lower states of the perfect supercell, in the DFT code (168 atoms): 39 s on one H100.", "HSE06 relaxation and search for lower states, in the DFT code (167 atoms): 34 s on one H200.", "HSE06 relaxations and searches for lower states under strain of the perfect supercell, in the DFT code, 3 runs (168 atoms): 62 to 110 s each on one H200.", "HSE06 relaxations and searches for lower states under strain, in the DFT code (167 atoms): 193 s on one H200.", "DD-r²SCAN relaxation and search for lower states of the perfect supercell, in the DFT code (168 atoms): 48 s on one H200.", "DD-r²SCAN relaxation and search for lower states, in the DFT code (167 atoms): 46 s on one H200.", "r²SCAN relaxation and search for lower states of the perfect supercell, in the DFT code (168 atoms): 88 s on 16 vCPUs (AMD EPYC).", "r²SCAN relaxation and search for lower states, in the DFT code (167 atoms): 135 s on 16 vCPUs (AMD EPYC)."]}